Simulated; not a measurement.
{"formula": "Ba11InAs9", "space_group": "Iba2", "property": "orbital make-up of the electronic states", "method": {"name": "r²SCAN+rVV10, with Löwdin's projections of the states", "program": "our DFT code", "known_error": "In our tests on 61 crystals, our DFT code and VASP agreed within 0.05 eV on a centre and 1 point on a share nine times in ten, but another choice of orbitals often changes a share by 10 to 60% of itself, and typically moves a centre by 0.1 eV, or by 0.3 for an early metal's d and 0.7 for a metal's p."}, "notes": ["Our DFT code projects the states on free atoms' orbitals, made orthogonal by Löwdin's method, and our own script averages over energy, so counts and shares are approximate.", "A shell's centre is the mean energy of the middle 80% of its filled states, over all its element's atoms, and its marks are the means around their 10% and 90% points. Its count includes its share of the bonds, so a formally empty shell has one too.", "Energies are from the valence-band top, and states are counted down to −17 eV. A shell may have gaps between its marks, so its centre is a mean and needn't be a level. Weight in a distant band can pull a mark far out, and the centre too.", "The shares of the highest filled and the lowest empty state are means over any states that are degenerate with them. Those within 0.3 eV can differ, since a flatter band nearby can outweigh that state.", "The rest of the states lies in shells that aren't named, such as most elements' outer s, or in no orbital, as between the atoms. Most metals' empty p shells aren't projected on, so their neighbours' counts and shares take in part of that weight.", "The empty d shell of Ba is projected on for the shares, and not for the counts.", "The d shell of Ba is wide enough to take in part of the neighbours' states, so its weight in the filled states can be too high.", "These states are calculated without spin–orbit coupling, which would split Ba 5p and In 5p.", "The remaining notes are on the crystal's structure and ground state.", "The gap in r²SCAN+rVV10 is typically 20 to 30% too narrow, by our tests."], "structure": {"cell": {"a": 12.344, "b": 13.138, "c": 17.418}, "sites": [["Ba", "4a", 0, 0, 0], ["Ba", "8c", 0.0778, 0.2773, 0.0277], ["Ba", "8c", 0.0968, 0.2708, 0.3399], ["Ba", "8c", 0.1512, 0.1749, 0.6818], ["Ba", "8c", 0.1833, 0.4463, 0.5569], ["Ba", "8c", 0.1856, 0.4433, 0.816], ["In", "4a", 0, 0, 0.2876], ["As", "4b", 0, 0.5, 0.4344], ["As", "8c", 0.0298, 0.4095, 0.1873], ["As", "8c", 0.1222, 0.1099, 0.183], ["As", "8c", 0.1374, 0.1313, 0.8681], ["As", "8c", 0.1758, 0.1791, 0.5014]], "relaxed_in": "r²SCAN+rVV10", "starting_structure": "a guess, made by putting other elements into a known structure and scaling its cell"}, "values": {"filled_shells": {"Ba 5p": {"electrons_per_atom": 6.0, "centre_eV": -13.41, "lower_mark_eV": -13.9, "upper_mark_eV": -12.8}, "In 5s": {"electrons_per_atom": 1.2, "centre_eV": -5.72, "lower_mark_eV": -10.2, "upper_mark_eV": -4.5}, "In 5p": {"electrons_per_atom": 2.0, "centre_eV": null, "lower_mark_eV": null, "upper_mark_eV": -1.4}, "As 4s": {"electrons_per_atom": 1.8, "centre_eV": -9.37, "lower_mark_eV": -11.4, "upper_mark_eV": -8.1}, "As 4p": {"electrons_per_atom": 4.7, "centre_eV": -1.36, "lower_mark_eV": -3.1, "upper_mark_eV": -0.5}}, "shares_within_0.3_eV_of_the_valence_band_top_percent": {"As 4p": 73, "Ba 5d": 20, "the rest": 6}, "shares_within_0.3_eV_of_the_conduction_band_bottom_percent": {"Ba 5d": 70, "As 4p": 13, "In 5s": 5, "As 4s": 2, "In 5p": 2, "the rest": 7}, "shares_of_the_highest_filled_state_percent": {"As 4p": 80, "Ba 5d": 12, "In 5p": 1, "As 4s": 1, "the rest": 6}, "shares_of_the_lowest_empty_state_percent": {"Ba 5d": 74, "As 4p": 13, "In 5s": 6, "In 5p": 2, "As 4s": 1, "the rest": 5}}, "ground_state": {"method": "r²SCAN+rVV10", "program": "our DFT code", "energy_above_hull_meV_per_atom": 0, "magnetic_order": "none"}, "notes_on_the_results": {"notes": ["Part of In 5p lies far down, among the s bands, which pull its lower mark down to −11.0 eV, and can pull its centre too, which comes out at −4.11 eV, so neither is given as a value.", "The highest energy at which Ba 5p holds most of the states is −12.84 eV, and the next band begins 1.85 eV above that."]}, "run_times": {"this_property": ["Our DFT code, r²SCAN+rVV10 single point with density of states, 2 runs (42 atoms, 3×3×3 k-mesh, 6×6×6 k-mesh for the density of states): 10 to 24 min each on 16 vCPUs.", "Of these, the runs added for the analysis of the shells (methods run: r²SCAN+rVV10) used 6.3 vCPU-hours.", "Of these, the runs added for the analysis of the band edges (methods run: r²SCAN+rVV10) used 2.7 vCPU-hours.", "A calculation may also rest on runs that weren't added for it."]}}